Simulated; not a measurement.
{"formula": "Mn8N", "space_group": "I4/mmm", "property": "orbital make-up of the electronic states", "method": {"name": "r²SCAN, with Löwdin's projections of the states", "program": "our DFT code", "known_error": "In our tests on 61 crystals, our DFT code and VASP agreed within 0.05 eV on a centre and 1 point on a share nine times in ten, but another choice of orbitals often changes a share by 10 to 60% of itself, and typically moves a centre by 0.1 eV, or by 0.3 for an early metal's d and 0.7 for a metal's p."}, "notes": ["Our DFT code projects the states on free atoms' orbitals, made orthogonal by Löwdin's method, and our own script averages over energy, so counts and shares are approximate.", "A shell's centre is the mean energy of the middle 80% of its filled states, over all its element's atoms, and its marks are the means around their 10% and 90% points. Its count includes its share of the bonds, so a formally empty shell has one too.", "What a shell has below the lowest energy that is counted, as in the 2s bands of N, O and F, is left out, so its count can be short.", "Energies are from the Fermi level, and states are counted down to −12 eV. A shell may have gaps between its marks, so its centre is a mean and needn't be a level. Weight in a distant band can pull a mark far out, and the centre too.", "Densities of states are of both spins, and are converged to about 5%, except beside narrow peaks and in dips. Those at the Fermi level are averaged over about 0.1 eV, so beside a steep edge they take in its tail.", "The rest of the states lies in shells that aren't named, such as most elements' outer s, or in no orbital, as between the atoms. Most metals' empty p shells aren't projected on, so their neighbours' counts and shares take in part of that weight.", "The remaining notes are on the crystal's structure and ground state.", "r²SCAN can give a metal moments that are too large, or that the real one lacks, and can choose the wrong order.", "r²SCAN's large moments on Mn made several metals' volumes over 5% too large in our tests."], "caution": "The crystal's structure or ground state is in some doubt; see the notes after the results.", "structure": {"cell": {"a": 6.128, "c": 6.517}, "sites": [["Mn", "4d", 0, 0.5, 0.25], ["Mn", "4e", 0, 0, 0.2977], ["Mn", "8h", 0.2362, 0.2362, 0], ["N", "2a", 0, 0, 0]], "relaxed_in": "r²SCAN", "starting_structure": "a guess, made by putting other elements into another crystal's structure, and relaxing or resizing it with learned potentials"}, "values": {"filled_shells": {"Mn 3d": {"electrons_per_atom": 5.6, "centre_eV": -3.47, "lower_mark_eV": -4.9, "upper_mark_eV": -1.4}, "N 2p": {"electrons_per_atom": 4.4, "centre_eV": -6.03, "lower_mark_eV": -7.4, "upper_mark_eV": -2.3}}, "states_at_the_fermi_level_per_eV_per_atom": 0.61, "mean_states_per_eV_per_atom_in_ranges_from_the_fermi_level": {"−1.5 to 0 eV": 0.53, "−0.3 to 0 eV": 0.59, "0 to 0.3 eV": 0.72, "0 to 1.5 eV": 1.13}, "shares_at_the_fermi_level_percent": {"Mn 3d": 76, "N 2p": 1, "the rest": 22}, "states_at_the_fermi_level_per_eV_per_atom_of_its_element": {"Mn 3d": 0.52, "N 2p": 0.073}}, "ground_state": {"method": "r²SCAN", "program": "our DFT code", "energy_above_hull_meV_per_atom": 14, "magnetic_order": "ferrimagnetic"}, "notes_on_the_results": {"notes": ["Within 1.5 eV of the Fermi level the density of states, per eV and atom and averaged over about 0.1 eV, is highest (1.67) at +1.25 eV. Within 1.5 eV of the Fermi level it is lowest (0.46) at −1.40 eV.", "The remaining notes are on the crystal's structure and ground state.", "The crystal's relaxation moved far from the starting structure.", "The crystal's relaxation began in space group Fm-3m with 9 atoms in the primitive cell, and didn't keep that symmetry.", "Against the structure on which the magnetic orders were first compared, the lowest one's relaxation strains the crystal by up to 17.3% and shifts atoms by up to 0.35 Å."]}, "run_times": {"this_property": ["Our DFT code, r²SCAN single point with density of states (9 atoms, 8×8×8 k-mesh, 15×15×15 k-mesh for the density of states, spin-polarised): 35 s on 16 vCPUs (AMD EPYC)."]}}